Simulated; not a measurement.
{"series": "Guests on Sb's site in GaAlSb2 (P-4m2)", "what_changes": "the guest", "about": "These values are gathered from the members' own records, and the series may have further members that aren't given here. A pair of members is compared in the methods that have both. The methods disagree on it if two put it in opposite orders, each by more than any stated margin, and it's otherwise too close to tell if one is within that margin. Signs are counted likewise. A percentage is null where the mean size is within the margin. Agreement between methods doesn't show that they're right.", "quantities": [{"quantity": "the donor level, at which it stops being positive, in eV below the conduction-band bottom", "methods_and_checks": ["Each member is one guest atom in a supercell at one k-point, corrected for the cell's size, and usually by a larger cell in r²SCAN, which in narrow gaps has four. With VASP its structures were searched for in PBEsol and relaxed in r²SCAN, with rVV10 where that is named. The hybrids HSE06 and DD-RSH-CAM, in our DFT code, start mainly from those and from each other's, and r²SCAN's levels are set against HSE06's band edges, so the three aren't independent. Spin–orbit coupling is left out. Where an element has several sites, members may be on different ones. A value that isn't settled is left out, and the members' own records have further doubts. On 104 measured levels r²SCAN was 14% of the gap off on average, which passed our mark. It missed on 3d metals on a site and in Ge. On 105 measured levels HSE06 was 13% of the gap off on average, which passed our mark. It missed on 3d metals on a site, on interstitials and in Ge. On 98 measured levels DD-RSH-CAM was 16% of the gap off on average, which passed our mark. It missed on 3d metals on a site, on interstitials, in Ge, on single acceptors, on interstitial hydrogen and on 3d metals. The tests of the method as it's run here weren't blind: the calculation, and our rules for which values count, were refined after results on those cases had been seen, though nothing was fitted to them. In earlier blind tests against measurement, all three passed our mark on hydrogen and missed it on single donors, and r²SCAN passed it on 3d metals and missed it on single acceptors. A level in the gap is never negative, so the tally of signs says nothing here."], "members": [{"member": "H", "note": "It is (+2/0) in each method.", "r²SCAN+rVV10": 0.83, "HSE06": 0.8, "DD-RSH-CAM": 0.93}, {"member": "B", "note": "None is counted, though there may be one, in each method."}, {"member": "C", "note": "None was found in each method."}, {"member": "N", "note": "None was found in r²SCAN+rVV10 and DD-RSH-CAM. None is counted, though there may be one, in HSE06."}, {"member": "O", "note": "It is (+1/−1) in each method.", "r²SCAN+rVV10": 0.53, "HSE06": 0.47, "DD-RSH-CAM": 0.62}, {"member": "F", "note": "It is (+2/0) in each method.", "r²SCAN+rVV10": 0.83, "HSE06": 0.76, "DD-RSH-CAM": 0.92}, {"member": "Si", "note": "None was found in each method."}, {"member": "P", "note": "None was found in each method."}, {"member": "S", "note": "A hydrogen-like model gives it in r²SCAN+rVV10. A spread carrier makes it less sure in HSE06 and DD-RSH-CAM.", "r²SCAN+rVV10": 0.01, "HSE06": 0.04, "DD-RSH-CAM": 0.11}, {"member": "Cl", "note": "It is (+2/0) in each method.", "r²SCAN+rVV10": 0.46, "HSE06": 0.42, "DD-RSH-CAM": 0.57}, {"member": "Ge", "note": "None was found in each method."}, {"member": "As", "note": "None was found in each method."}, {"member": "Se", "note": "A hydrogen-like model gives it in r²SCAN+rVV10 and HSE06. A spread carrier makes it less sure in DD-RSH-CAM.", "r²SCAN+rVV10": 0.01, "HSE06": 0.01, "DD-RSH-CAM": 0.07}, {"member": "Br", "note": "It is (+2/0) in DD-RSH-CAM.", "r²SCAN+rVV10": 0.25, "HSE06": 0.26, "DD-RSH-CAM": 0.4}, {"member": "Sn", "note": "None was found in each method."}, {"member": "Te", "note": "A hydrogen-like model gives it in each method.", "r²SCAN+rVV10": 0.01, "HSE06": 0.01, "DD-RSH-CAM": 0.01}, {"member": "I", "note": "It is (+2/0) in each method.", "r²SCAN+rVV10": 0.21, "HSE06": 0.19, "DD-RSH-CAM": 0.27}, {"member": "Bi", "note": "None was found in each method."}], "agreement": {"margin": 0.05, "all methods": {"on_each_member's_sign": {"agree": 6, "disagree": 0, "too_close_to_tell": 3}, "on_each_pair's_order": {"agree": 30, "disagree": 0, "too_close_to_tell": 6}}, "HSE06 against r²SCAN+rVV10": {"on_each_member's_sign": {"agree": 6, "disagree": 0, "too_close_to_tell": 3}, "on_each_pair's_order": {"agree": 30, "disagree": 0, "too_close_to_tell": 6}, "mean_difference": -0.02, "mean_absolute_difference_as_percent_of_the_mean_size": 8.3, "mean_absolute_difference_in_changes_between_members_as_percent_of_their_mean_size": 10.2}, "DD-RSH-CAM against r²SCAN+rVV10": {"on_each_member's_sign": {"agree": 6, "disagree": 0, "too_close_to_tell": 3}, "on_each_pair's_order": {"agree": 30, "disagree": 0, "too_close_to_tell": 6}, "mean_difference": 0.0844, "mean_absolute_difference_as_percent_of_the_mean_size": 24.2, "mean_absolute_difference_in_changes_between_members_as_percent_of_their_mean_size": 11.9}}}, {"quantity": "the acceptor level, at which it turns negative, in eV above the valence-band top", "methods_and_checks": ["Each member is one guest atom in a supercell at one k-point, corrected for the cell's size, and usually by a larger cell in r²SCAN, which in narrow gaps has four. With VASP its structures were searched for in PBEsol and relaxed in r²SCAN, with rVV10 where that is named. The hybrids HSE06 and DD-RSH-CAM, in our DFT code, start mainly from those and from each other's, and r²SCAN's levels are set against HSE06's band edges, so the three aren't independent. Spin–orbit coupling is left out. Where an element has several sites, members may be on different ones. A value that isn't settled is left out, and the members' own records have further doubts. On 104 measured levels r²SCAN was 14% of the gap off on average, which passed our mark. It missed on 3d metals on a site and in Ge. On 105 measured levels HSE06 was 13% of the gap off on average, which passed our mark. It missed on 3d metals on a site, on interstitials and in Ge. On 98 measured levels DD-RSH-CAM was 16% of the gap off on average, which passed our mark. It missed on 3d metals on a site, on interstitials, in Ge, on single acceptors, on interstitial hydrogen and on 3d metals. The tests of the method as it's run here weren't blind: the calculation, and our rules for which values count, were refined after results on those cases had been seen, though nothing was fitted to them. In earlier blind tests against measurement, all three passed our mark on hydrogen and missed it on single donors, and r²SCAN passed it on 3d metals and missed it on single acceptors. A level in the gap is never negative, so the tally of signs says nothing here."], "members": [{"member": "H", "note": "It is (0/−2) in r²SCAN+rVV10 and HSE06.", "r²SCAN+rVV10": 0.68, "HSE06": 0.66, "DD-RSH-CAM": 0.64}, {"member": "B", "note": "A hydrogen-like model gives it in each method.", "r²SCAN+rVV10": 0.02, "HSE06": 0.02, "DD-RSH-CAM": 0.02}, {"member": "C", "note": "A hydrogen-like model gives it in each method.", "r²SCAN+rVV10": 0.02, "HSE06": 0.02, "DD-RSH-CAM": 0.02}, {"member": "N", "note": "It is (0/−2) in HSE06.", "r²SCAN+rVV10": 1.04, "HSE06": 1.06, "DD-RSH-CAM": 1.04}, {"member": "O", "note": "It is (+1/−1) in each method.", "r²SCAN+rVV10": 0.56, "HSE06": 0.63, "DD-RSH-CAM": 0.54}, {"member": "Si", "note": "A hydrogen-like model gives it in each method.", "r²SCAN+rVV10": 0.02, "HSE06": 0.02, "DD-RSH-CAM": 0.02}, {"member": "P", "note": "None was found in each method."}, {"member": "S", "note": "None was found in each method."}, {"member": "Cl", "r²SCAN+rVV10": 1.05, "HSE06": 1.07, "DD-RSH-CAM": 1.12}, {"member": "Ge", "note": "A hydrogen-like model gives it in each method.", "r²SCAN+rVV10": 0.02, "HSE06": 0.02, "DD-RSH-CAM": 0.02}, {"member": "As", "note": "None was found in each method."}, {"member": "Se", "note": "None was found in each method."}, {"member": "Br", "note": "None is counted, though there may be one, in each method."}, {"member": "Sn", "note": "It is probably shallower than is given in r²SCAN+rVV10. A spread carrier makes it less sure in HSE06 and DD-RSH-CAM.", "r²SCAN+rVV10": 0.04, "HSE06": 0.11, "DD-RSH-CAM": 0.17}, {"member": "Te", "note": "None was found in each method."}, {"member": "I", "note": "None was found in HSE06 and DD-RSH-CAM. None is counted, though there may be one, in r²SCAN+rVV10."}, {"member": "Bi", "note": "None was found in each method."}], "agreement": {"margin": 0.05, "all methods": {"on_each_member's_sign": {"agree": 4, "disagree": 0, "too_close_to_tell": 5}, "on_each_pair's_order": {"agree": 24, "disagree": 0, "too_close_to_tell": 12}}, "HSE06 against r²SCAN+rVV10": {"on_each_member's_sign": {"agree": 4, "disagree": 0, "too_close_to_tell": 5}, "on_each_pair's_order": {"agree": 24, "disagree": 0, "too_close_to_tell": 12}, "mean_difference": 0.0178, "mean_absolute_difference_as_percent_of_the_mean_size": 5.8, "mean_absolute_difference_in_changes_between_members_as_percent_of_their_mean_size": 7.0}, "DD-RSH-CAM against r²SCAN+rVV10": {"on_each_member's_sign": {"agree": 4, "disagree": 0, "too_close_to_tell": 5}, "on_each_pair's_order": {"agree": 25, "disagree": 0, "too_close_to_tell": 11}, "mean_difference": 0.0156, "mean_absolute_difference_as_percent_of_the_mean_size": 7.5, "mean_absolute_difference_in_changes_between_members_as_percent_of_their_mean_size": 10.5}}}, {"quantity": "formation energy from the elements at 0 K, with the Fermi level in mid-gap, in eV", "methods_and_checks": ["The guest comes from its element at 0 K, and any atom that it replaces returns to its own, so no compound limits their chemical potentials. The Fermi level is in the middle of HSE06's gap, and each method has its own lowest charge there. The elements have r²SCAN's structures and magnetic orders in each method, but for weak moments and moves worth under 0.05 eV, and any change that r²SCAN found in a larger supercell is added in each. Unless it's noted otherwise, the r²SCAN and rev-vdW-DF2 values are VASP's, shifted by our DFT code's difference from it on single points in r²SCAN. The HSE06 value comes from the same code and supercells as its levels, with no dispersion forces. The rev-vdW-DF2 value comes from single points in VASP on r²SCAN's structures and spins, at each charge within 0.5 eV of the lowest in r²SCAN. HSE06's and rev-vdW-DF2's formation energies haven't been checked against measurements."], "members": [{"member": "H", "r²SCAN+rVV10": 2.95, "HSE06": 3.01, "rev-vdW-DF2": 2.27}, {"member": "B", "r²SCAN+rVV10": 2.17, "HSE06": 2.2, "rev-vdW-DF2": 1.59}, {"member": "C", "r²SCAN+rVV10": 2.1, "HSE06": 2.23, "rev-vdW-DF2": 1.56}, {"member": "N", "r²SCAN+rVV10": 0.83, "HSE06": 1.19, "rev-vdW-DF2": 0.27}, {"member": "O", "note": "The charge in mid-gap is +1 in r²SCAN+rVV10, +1 in HSE06, −1 in rev-vdW-DF2.", "r²SCAN+rVV10": -1.77, "HSE06": -1.54, "rev-vdW-DF2": -2.3}, {"member": "Si", "r²SCAN+rVV10": 0.8, "HSE06": 0.8, "rev-vdW-DF2": 0.5}, {"member": "P", "r²SCAN+rVV10": -0.4, "HSE06": -0.38, "rev-vdW-DF2": -0.57}, {"member": "S", "r²SCAN+rVV10": -0.45, "HSE06": -0.34, "rev-vdW-DF2": -0.67}, {"member": "Cl", "note": "The charge in mid-gap is +2 in r²SCAN+rVV10, +2 in HSE06, 0 in rev-vdW-DF2.", "r²SCAN+rVV10": 0.34, "HSE06": 0.64, "rev-vdW-DF2": 0.06}, {"member": "Ge", "r²SCAN+rVV10": 0.57, "HSE06": 0.58, "rev-vdW-DF2": 0.31}, {"member": "As", "r²SCAN+rVV10": -0.41, "HSE06": -0.38, "rev-vdW-DF2": -0.5}, {"member": "Se", "r²SCAN+rVV10": -0.46, "HSE06": -0.41, "rev-vdW-DF2": -0.56}, {"member": "Br", "r²SCAN+rVV10": 0.86, "HSE06": 0.94, "rev-vdW-DF2": 0.72}, {"member": "Sn", "r²SCAN+rVV10": 0.87, "HSE06": 0.92, "rev-vdW-DF2": 0.69}, {"member": "Te", "r²SCAN+rVV10": -0.1, "HSE06": -0.08, "rev-vdW-DF2": -0.1}, {"member": "I", "r²SCAN+rVV10": 1.23, "HSE06": 1.32, "rev-vdW-DF2": 1.1}, {"member": "Bi", "r²SCAN+rVV10": 0.52, "HSE06": 0.52, "rev-vdW-DF2": 0.48}], "agreement": {"margin": 0.1, "all methods": {"on_each_member's_sign": {"agree": 15, "disagree": 0, "too_close_to_tell": 2}, "on_each_pair's_order": {"agree": 117, "disagree": 5, "too_close_to_tell": 14}}, "HSE06 against r²SCAN+rVV10": {"on_each_member's_sign": {"agree": 16, "disagree": 0, "too_close_to_tell": 1}, "on_each_pair's_order": {"agree": 120, "disagree": 1, "too_close_to_tell": 15}, "mean_difference": 0.0924, "mean_absolute_difference_as_percent_of_the_mean_size": 9.3, "mean_absolute_difference_in_changes_between_members_as_percent_of_their_mean_size": 8.4}, "rev-vdW-DF2 against r²SCAN+rVV10": {"on_each_member's_sign": {"agree": 15, "disagree": 0, "too_close_to_tell": 2}, "on_each_pair's_order": {"agree": 119, "disagree": 1, "too_close_to_tell": 16}, "mean_difference": -0.282, "mean_absolute_difference_as_percent_of_the_mean_size": 28.5, "mean_absolute_difference_in_changes_between_members_as_percent_of_their_mean_size": 18.7}}}, {"quantity": "its charge with the Fermi level in mid-gap", "methods_and_checks": ["Each member is one guest atom in a supercell at one k-point, corrected for the cell's size, and usually by a larger cell in r²SCAN, which in narrow gaps has four. With VASP its structures were searched for in PBEsol and relaxed in r²SCAN, with rVV10 where that is named. The hybrids HSE06 and DD-RSH-CAM, in our DFT code, start mainly from those and from each other's, and r²SCAN's levels are set against HSE06's band edges, so the three aren't independent. Spin–orbit coupling is left out. Where an element has several sites, members may be on different ones. A value that isn't settled is left out, and the members' own records have further doubts. On 104 measured levels r²SCAN was 14% of the gap off on average, which passed our mark. It missed on 3d metals on a site and in Ge. On 105 measured levels HSE06 was 13% of the gap off on average, which passed our mark. It missed on 3d metals on a site, on interstitials and in Ge. On 98 measured levels DD-RSH-CAM was 16% of the gap off on average, which passed our mark. It missed on 3d metals on a site, on interstitials, in Ge, on single acceptors, on interstitial hydrogen and on 3d metals. The tests of the method as it's run here weren't blind: the calculation, and our rules for which values count, were refined after results on those cases had been seen, though nothing was fitted to them. In earlier blind tests against measurement, all three passed our mark on hydrogen and missed it on single donors, and r²SCAN passed it on 3d metals and missed it on single acceptors. In the tallies, a charge of 0 or two equal charges count as too close to tell."], "members": [{"member": "H", "r²SCAN+rVV10": 0.0, "HSE06": 0.0, "DD-RSH-CAM": 0.0}, {"member": "B", "r²SCAN+rVV10": -2.0, "HSE06": -2.0, "DD-RSH-CAM": -2.0}, {"member": "C", "r²SCAN+rVV10": -1.0, "HSE06": -1.0, "DD-RSH-CAM": -1.0}, {"member": "N", "r²SCAN+rVV10": 0.0, "HSE06": 0.0, "DD-RSH-CAM": 0.0}, {"member": "O", "r²SCAN+rVV10": 1.0, "HSE06": 1.0, "DD-RSH-CAM": -1.0}, {"member": "Si", "r²SCAN+rVV10": -1.0, "HSE06": -1.0, "DD-RSH-CAM": -1.0}, {"member": "P", "r²SCAN+rVV10": 0.0, "HSE06": 0.0, "DD-RSH-CAM": 0.0}, {"member": "S", "r²SCAN+rVV10": 1.0, "HSE06": 1.0, "DD-RSH-CAM": 1.0}, {"member": "Cl", "r²SCAN+rVV10": 2.0, "HSE06": 2.0, "DD-RSH-CAM": 2.0}, {"member": "Ge", "r²SCAN+rVV10": -1.0, "HSE06": -1.0, "DD-RSH-CAM": -1.0}, {"member": "As", "r²SCAN+rVV10": 0.0, "HSE06": 0.0, "DD-RSH-CAM": 0.0}, {"member": "Se", "r²SCAN+rVV10": 1.0, "HSE06": 1.0, "DD-RSH-CAM": 1.0}, {"member": "Br", "r²SCAN+rVV10": 2.0, "HSE06": 2.0, "DD-RSH-CAM": 2.0}, {"member": "Sn", "r²SCAN+rVV10": -1.0, "HSE06": -1.0, "DD-RSH-CAM": -1.0}, {"member": "Te", "r²SCAN+rVV10": 1.0, "HSE06": 1.0, "DD-RSH-CAM": 1.0}, {"member": "I", "r²SCAN+rVV10": 2.0, "HSE06": 2.0, "DD-RSH-CAM": 2.0}, {"member": "Bi", "r²SCAN+rVV10": 0.0, "HSE06": 0.0, "DD-RSH-CAM": 0.0}], "agreement": {"all methods": {"on_each_member's_sign": {"agree": 11, "disagree": 1, "too_close_to_tell": 5}, "on_each_pair's_order": {"agree": 102, "disagree": 5, "too_close_to_tell": 29}}, "HSE06 against r²SCAN+rVV10": {"on_each_member's_sign": {"agree": 12, "disagree": 0, "too_close_to_tell": 5}, "on_each_pair's_order": {"agree": 111, "disagree": 0, "too_close_to_tell": 25}, "mean_difference": 0.0, "mean_absolute_difference_as_percent_of_the_mean_size": 0.0, "mean_absolute_difference_in_changes_between_members_as_percent_of_their_mean_size": 0.0}, "DD-RSH-CAM against r²SCAN+rVV10": {"on_each_member's_sign": {"agree": 11, "disagree": 1, "too_close_to_tell": 5}, "on_each_pair's_order": {"agree": 102, "disagree": 5, "too_close_to_tell": 29}, "mean_difference": -0.118, "mean_absolute_difference_as_percent_of_the_mean_size": 12.5, "mean_absolute_difference_in_changes_between_members_as_percent_of_their_mean_size": 17.0}}}, {"quantity": "the distance from the guest to its nearest atom at that charge, in Å", "methods_and_checks": ["It is VASP's, in the first supercell, after a search in PBEsol, and wasn't checked against measurement. Each functional relaxes from the last one's structure, and stops once it's predicted to gain under 8 meV more (16 in r²SCAN, after its first step), so distances may be a few hundredths of an Å off its own minimum, or still the last one's."], "members": [{"member": "H", "r²SCAN+rVV10": 1.67}, {"member": "B", "r²SCAN+rVV10": 2.11}, {"member": "C", "r²SCAN+rVV10": 2.03}, {"member": "N", "r²SCAN+rVV10": 1.97}, {"member": "O", "r²SCAN+rVV10": 1.74}, {"member": "Si", "r²SCAN+rVV10": 2.42}, {"member": "P", "r²SCAN+rVV10": 2.43}, {"member": "S", "r²SCAN+rVV10": 2.44}, {"member": "Cl", "r²SCAN+rVV10": 2.41}, {"member": "Ge", "r²SCAN+rVV10": 2.45}, {"member": "As", "r²SCAN+rVV10": 2.5}, {"member": "Se", "r²SCAN+rVV10": 2.55}, {"member": "Br", "r²SCAN+rVV10": 2.61}, {"member": "Sn", "r²SCAN+rVV10": 2.59}, {"member": "Te", "r²SCAN+rVV10": 2.72}, {"member": "I", "r²SCAN+rVV10": 2.84}, {"member": "Bi", "r²SCAN+rVV10": 2.7}]}]}